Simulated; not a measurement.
{"property": "local vibrational modes of a defect", "host": "cubic BN", "formula": "BN", "defect": "Be on a site of B paired with C on a site of N", "symbol": "Be_B–C_N", "charge": "0", "space_group_of_the_host": "F-43m", "series": ["Local modes of C on a site of N paired with another defect, in cubic BN", "Local modes of Be_B–C_N in cubic BN, by charge", "Local modes of Be_B–C_N(0) across hosts"], "method": "Every value is calculated by DFT, and not measured, in the plane-wave PAW program VASP 6.6.1, and is in the meta-GGA r²SCAN unless it's under another method's name. The cell has 96 sites, on the lattice of r²SCAN in our DFT code, with one mean-value k-point, a cutoff of 500 eV and the PAW files B_GW, Be, C_GW_new and N_GW_new. Each run began with a rough one in PBEsol. The form and spin that it starts from were the lowest at this charge in HSE06, in a search of many sites, shapes and spins in our DFT code, on an earlier build, in which this charge is stable for some Fermi levels. That leaves out states whose carrier spreads into the host's bands. Such a search misses a lower form in about 4% of cases. r²SCAN relaxed that start, and moved each light atom (C#1 and Be#2) by ±0.02 Å along three axes. The other force constants began as the perfect supercell's in r²SCAN, with guessed springs for new bonds. Those that a local mode needs were then calculated, by further moves along it, until at least 95% of it lay along calculated moves. That analysis is by our own code. To compare methods, the screened hybrid HSE06 and the GGAs PBEsol and RPBE were each set to relax the defect in that cell, and to move one light atom there along its stiffest axis. As a check, r²SCAN did the same in a larger cell, of 216 sites. All keep that one lattice. Each method's own would change its values. There is no dispersion term, spin–orbit coupling, temperature or zero-point expansion of the lattice.", "lab_check": "For modes of heavier atoms, r²SCAN passed a check against 45 measured lines in semiconductors, with none in an oxide. It found no mode for one. Its harmonic values of the rest were 2.0% off on average and 9% at worst, and its changes between defects in one host were 8% off, with the right sign in 269 of the 270 that were over 3%. HSE06 was about 2% off, and PBEsol and RPBE 3 to 4% too low. Over both H and heavier atoms, 45 isotope shifts were 4.6% off. Most of the measured lines were read in abstracts, reviews and tables, and no mode in a gap of the host's bands was among them.", "known_error": "In 95 defects in oxides, nitrides and other crystals with wide gaps, a cell of about twice this size changed local modes by 0.5% on average and 2.6% at most, but for one that relaxed otherwise. A 2×2×2 k-mesh changed those of about 120 defects by 0.2% on average and 3% at most. Harder PAW files at 950 eV changed 115 defects' modes by 0.5% on average and 7% at most. Moving every atom changed three defects' by at most 0.2%. A mode near a band's edge can count as local in one cell and not in another, and one can be missed if it's weakly localised, above all in a gap, or if it lies mostly on a displaced neighbour. Under 1,000 cm⁻¹ HSE06's values, which come from its forces, are now and then rough. ", "definitions": "A local mode here lies outside the perfect crystal's phonon bands (over 1% above their top, or in a gap and 2.5% clear of them), and has at least 30% of its kinetic energy on the light atoms and their neighbours. The defect's other atoms may have modes of their own, which are given apart, and only where they were calculated and lie over 2% above the bands. The point group is that of the atoms within about 3 Å of the defect, to 0.05 Å. Modes that it makes degenerate are given as one, at their mean, since the cell's shape and its k-points can split them, and can lower the point group too. Wavenumbers are harmonic unless they're called anharmonic, and are for each element's commonest isotope. Whether a mode shows in infrared absorption or Raman scattering isn't calculated. A light atom's force constants and own wavenumbers are with every other atom held, along its three principal axes, and aren't lines of a spectrum. Its quartiles are those of the wavenumbers among which its kinetic energy along that axis is shared once all atoms move. Inside the host's bands these are rough, since they rest mostly on the perfect crystal's force constants, and are no sharp lines. A small v is a vacancy.", "structure_in_r²SCAN": {"shape": "One C lies on a 4-fold site of N, with 3 B at 1.54 to 1.55 Å and 1 Be at 2.06 Å. One Be lies on a 4-fold site of B, with 3 N at 1.58 to 1.59 Å and 1 C at 2.06 Å. Those two atoms are 2.06 Å apart.", "point_group": "C3v", "atoms_Å": {"C#1": "0.000 0.000 0.000", "Be#2": "-1.180 -1.194 -1.194", "B#3": "-1.093 0.770 0.771", "B#4": "0.757 -1.114 0.759", "B#5": "0.760 0.761 -1.114", "N#6": "-0.079 -1.994 -1.995", "N#7": "-1.981 -0.079 -1.990", "N#8": "-1.981 -1.990 -0.078"}, "largest_force_left_eV/Å": 0.008}, "electrons_in_r²SCAN": {"net_spin_μB": 0, "least_gap_within_one_spin_at_the_k_point_eV": 1.17, "energies_of_other_net_spins_above_it_unrelaxed_eV": {"2 μB": 0.92}}, "top_of_the_host's_phonon_bands_in_r²SCAN": "1312 cm⁻¹, from the force constants of a perfect cell of 216 sites. Those lack the long-range field of the longest longitudinal optical waves, which may lie higher, or in a gap. Without that field a gap among the optical bands can also close, and a mode in it then isn't listed.", "local_modes": "In r²SCAN none was found about C#1 and Be#2, whose motion is shared among the host's own modes, or only weakly localised.", "light_atoms_in_r²SCAN": [{"atom": "C#1", "neighbours_Å": {"B#3": 1.543, "B#4": 1.546, "B#5": 1.548, "Be#2": 2.06}, "principal_axes": [{"axis": "0.78 -0.49 -0.38", "force_constant_eV/Å²": 41.6, "own_wavenumber_cm⁻¹": 971, "quartiles_cm⁻¹": [610, 980, 1220]}, {"axis": "0.06 0.67 -0.74", "force_constant_eV/Å²": 40.0, "own_wavenumber_cm⁻¹": 952, "quartiles_cm⁻¹": [610, 960, 1180]}, {"axis": "-0.62 -0.56 -0.55", "force_constant_eV/Å²": 19.6, "own_wavenumber_cm⁻¹": 666, "quartiles_cm⁻¹": [550, 650, 760]}]}, {"atom": "Be#2", "neighbours_Å": {"N#6": 1.579, "N#7": 1.587, "N#8": 1.588, "C#1": 2.06}, "principal_axes": [{"axis": "0.79 -0.45 -0.42", "force_constant_eV/Å²": 28.4, "own_wavenumber_cm⁻¹": 926, "quartiles_cm⁻¹": [620, 1050, 1100]}, {"axis": "-0.02 -0.69 0.72", "force_constant_eV/Å²": 27.2, "own_wavenumber_cm⁻¹": 905, "quartiles_cm⁻¹": [620, 970, 1080]}, {"axis": "0.61 0.56 0.56", "force_constant_eV/Å²": 9.08, "own_wavenumber_cm⁻¹": 524, "quartiles_cm⁻¹": [420, 490, 530]}]}], "own_wavenumber_of_C#1_along_its_stiffest_axis": {"by_method_cm⁻¹": {"r²SCAN": 971, "HSE06": 965, "PBEsol": 958, "RPBE": 967, "r²SCAN in the larger cell": 962}, "methods'_range_as_%_of_their_mean": 1.3}, "bonds_by_method_Å": {"mean from C#1 to B#3, B#4 and B#5": {"r²SCAN": 1.546, "HSE06": 1.552, "PBEsol": 1.548, "RPBE": 1.547, "r²SCAN in the larger cell": 1.547}, "mean from Be#2 to N#6, N#7 and N#8": {"r²SCAN": 1.585, "HSE06": 1.583, "PBEsol": 1.594, "RPBE": 1.591, "r²SCAN in the larger cell": 1.588}}, "host_crystal": {"primitive_cell_Å": ["1.8049 -1.8049 0.0000", "-1.8049 0.0000 -1.8049", "1.8049 1.8049 0.0000"], "supercell_matrices": {"96 sites": [[2, -2, 0], [4, 3, 3], [-2, 1, 3]]}}, "run_times": ["r²SCAN relaxation, force constants and local modes, in VASP, in the small cell (96 atoms): 907 s on 16 vCPUs (AMD EPYC).", "HSE06 relaxation and displacements, in VASP, in the small cell (96 atoms): 1,035 s on 16 vCPUs (AMD EPYC).", "PBEsol relaxation and displacements, in VASP, in the small cell (96 atoms): 137 s on 16 vCPUs (AMD EPYC).", "RPBE relaxation and displacements, in VASP, in the small cell (96 atoms): 107 s on 16 vCPUs (AMD EPYC).", "r²SCAN relaxation and displacements, in VASP, in the main cell (216 atoms): 1,287 s on 16 vCPUs (AMD EPYC).", "r²SCAN single point at another spin, in VASP, in the small cell (96 atoms): 112 s on 16 vCPUs (AMD EPYC)."]}